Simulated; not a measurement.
{"material": "F-43m AlSb(110) on P4₂/mnm MgF₂(110)", "family": "junctions of semiconductors and insulators", "design": {"substrate": "MgF2", "film": "AlSb", "fit": 1}, "method": "One abrupt interface between two stoichiometric slabs in vacuum, at 0 K, with the film strained to the substrate. Indices are on the axes of each space group's standard setting. Each crystal was relaxed beforehand in r²SCAN+rVV10 in VASP. The learned potential PET-MAD ranked its faces and endings, and with D3 chose the arrangement, and but for magnetic metals and some other magnets set the film's thinning and inner displacements and each slab's far face, which DFT holds as they are. r²SCAN+rVV10 in our DFT code (PAW, 480 eV, dipole correction) relaxed up to 6 Å on each side of the interface, and the same atoms of each slab alone, for up to three pairs of endings. The values are those of the pair with the highest work of separation less the cost of its two cuts, which is the potential's less what the bare slabs gain in DFT. Band edges are those of the unstrained bulk crystals in HSE06, plus any spin–orbit shift from r²SCAN in VASP, lined up by the atoms' potentials in each slab's middle, and followed to the interface along any field there.", "check_against_measurements": {"summary": "The valence offsets were compared with published measurements on 103 pairs, whatever face was measured, and the conduction offsets on 40, many of them derived from measured gaps. They were 0.91 and 0.93 eV off (root mean square). Half of the valence offsets were within 0.38 eV, but 19 missed by over 1 eV, and the worst by 3.9 eV. Sorted afterwards, those with a face that is said to be made neutral by a partly filled plane, or with a warning of a field, did no better than predicting no change, and those with a gap of over 6 eV were about 1.2 eV off. The work and the dipole are unchecked. About a fifth of the library was added after this comparison: most of its magnets, ordered alloys and semimetals, every crystal of over 24 atoms, and those with Pr, Nd or a noble gas.", "properties": {"valence offset": {"bar": "missed, with a mean error in a change of 0.92 eV, against a bar of 0.35 and 1.76 for predicting no change", "least_change_taken_as_resolved": "0.95 eV"}, "conduction offset": {"bar": "missed, with a mean error in a change of 0.70 eV, against a bar of 0.35 and 1.42 for predicting no change", "least_change_taken_as_resolved": "0.95 eV"}}}, "known_limit": "Our DFT code often warns that a k-mesh, which is shifted off Γ, lacks the crystal's symmetry. For 107 bulk crystals with that warning, the HSE06 gaps were within 0.1 eV of VASP's. Its effect on the slabs is untested.", "warnings": ["Nothing tests how far the two crystals would react in time, or whether this interface could be grown. Other faces, endings or oxygen contents can give very different values."], "substrate": {"formula": "MgF2", "space_group": "P4_2/mnm", "lattice_lengths_A": [4.586, 4.586, 3.027], "face": "(110)", "cells_in_the_ending": 1, "outer_planes_before_relaxing": "F, Mg₂F₂ at 1.3 Å, F at 2.6 Å", "on_the_relaxed_bare_face": "each element's outermost atom lies at a depth of 0.0 Å for F and 1.1 Å for Mg", "hse06_gap_eV": 9.63, "r2scan_rvv10_gap_without_spin_orbit_coupling_eV": 8.14, "spin_orbit_coupling_included": false, "bare_ionisation_energy_eV": 11.37, "bare_electron_affinity_eV": 1.74}, "film": {"formula": "AlSb", "space_group": "F-43m", "lattice_lengths_A": [6.165, 6.165, 6.165], "face": "(110)", "cells_in_the_ending": 1, "outer_planes_before_relaxing": "AlSb, AlSb at 2.2 Å", "on_the_relaxed_bare_face": "each element's outermost atom lies at a depth of 0.0 Å for Sb and 0.8 Å for Al", "note": "The lattice lengths are the unstrained crystal's, and the bare levels the strained film's.", "hse06_gap_eV": 1.55, "r2scan_rvv10_gap_without_spin_orbit_coupling_eV": 1.45, "spin_orbit_coupling_included": true, "bare_ionisation_energy_eV": 5.02, "bare_electron_affinity_eV": 3.46}, "fit": "3 cells of AlSb(110) on 4 of MgF₂(110), with [001] along [001], in 78.5 Å² and 210 atoms; the film is strained by −0.8% and −1.8% in the plane and +1.0% along its normal", "values": {"valence_offset_eV": 6.85, "conduction_offset_eV": -1.23, "work_of_separation_J_per_m2": 0.34, "shortest_distance_across_A": 1.9, "interface_dipole_eV": 0.49, "alignment": "straddling (type I), with the lower conduction edge in AlSb and the higher valence edge in AlSb"}, "standard_errors": {}, "definitions": {"valence_offset_eV": "The film's valence edge less the substrate's.", "conduction_offset_eV": "The film's conduction edge less the substrate's.", "work_of_separation_J_per_m2": "The energy to part the interface into two relaxed slabs, with the film still strained.", "shortest_distance_across_A": "The shortest distance between an atom of the substrate and one of the film.", "interface_dipole_eV": "How far joining raises the film's levels against the substrate's, from where a common vacuum level puts them."}, "search": ["the learned potential PET-MAD, with D3's dispersion, relaxed 32 placings, and has a work of separation of 0.35 J/m² for this one", "MgF₂ ends, before relaxing and in one cell of its face, in F, Mg₂F₂ at 1.3 Å, F at 2.6 Å", "AlSb ends, before relaxing and in one cell of its face, in AlSb, AlSb at 2.2 Å"], "other_endings": [], "bonding": "shortest distance across 1.90 Å (Al–F, the film's atom first); contacts within 1.17 times their covalent radii and 0.7 Å of both atoms' shortest: Al–F 2.5 per nm² at 1.90 Å, Sb–Mg 1.3 per nm² at 3.05 Å", "structure": {"cell_A": [[6.053, 0.0, 0.0], [0.0, 12.972, 0.0], [0.0, 0.0, 57.6]], "symbols": "F Mg Mg F F F F Mg Mg F F F F Mg Mg F F F F Mg Mg F F F F Mg Mg F F F F Mg Mg F F F F Mg Mg F F F F Mg Mg F F F F Mg Mg F F F F Mg Mg F F F F Mg Mg F F F F Mg Mg F F F F Mg Mg F F F F Mg Mg F F F F Mg Mg F F F F Mg Mg F F F F Mg Mg F F F F Mg Mg F F F F Mg Mg F F F F Mg Mg F F F F Mg Mg F F F F Mg Mg F F F F Mg Mg F F F F Mg Mg F F F Al Sb Al Sb Al Sb Al Sb Al Sb Al Sb Al Sb Al Sb Al Sb Al Sb Al Sb Al Sb Al Sb Al Sb Al Sb Al Sb Al Sb Al Sb Al Sb Al Sb Al Sb Al Sb Al Sb Al Sb Al Sb Al Sb Al Sb Al Sb Al Sb Al Sb Al Sb Al Sb Al Sb", "substrate_atoms": 144, "positions_from_the_learned_potential_A": [[6.05, 0.01, 7.26], [0.0, 3.24, 8.66], [1.51, 0.0, 8.41], [1.52, 2.02, 8.45], [1.52, 4.47, 8.44], [6.05, 12.97, 9.81], [6.05, 3.25, 10.57], [0.0, 0.0, 11.78], [1.51, 3.24, 11.87], [1.51, 5.2, 11.82], [1.51, 1.29, 11.82], [0.0, 3.24, 13.12], [0.0, 0.0, 13.8], [0.0, 3.24, 15.08], [1.51, 0.0, 15.08], [1.51, 1.96, 15.08], [1.51, 4.52, 15.08], [0.0, 0.0, 16.36], [0.0, 3.24, 17.04], [0.0, 0.0, 18.32], [1.51, 3.24, 18.32], [1.51, 5.21, 18.32], [1.51, 1.28, 18.32], [0.0, 3.24, 19.6], [0.0, 0.0, 20.29], [6.05, 3.24, 21.58], [1.52, 0.0, 21.56], [1.51, 1.95, 21.61], [1.51, 4.51, 21.62], [6.04, 0.0, 22.85], [6.03, 3.16, 23.63], [6.05, 0.0, 24.75], [1.56, 3.28, 24.8], [1.46, 5.22, 24.65], [1.48, 1.27, 24.92], [6.04, 3.63, 26.3], [6.05, 6.49, 7.26], [0.0, 9.73, 8.66], [1.51, 6.49, 8.41], [1.52, 8.5, 8.45], [1.52, 10.96, 8.44], [6.05, 6.48, 9.81], [6.05, 9.73, 10.57], [0.0, 6.49, 11.78], [1.51, 9.73, 11.87], [1.51, 11.69, 11.82], [1.51, 7.77, 11.82], [0.0, 9.73, 13.12], [0.0, 6.49, 13.8], [0.0, 9.73, 15.08], [1.51, 6.49, 15.08], [1.51, 8.45, 15.08], [1.51, 11.01, 15.08], [0.0, 6.49, 16.36], [0.0, 9.73, 17.04], [0.0, 6.49, 18.32], [1.51, 9.73, 18.32], [1.51, 11.69, 18.32], [1.51, 7.77, 18.32], [0.0, 9.73, 19.6], [0.0, 6.49, 20.29], [6.05, 9.73, 21.58], [1.53, 6.49, 21.55], [1.51, 8.46, 21.63], [1.51, 11.02, 21.6], [6.03, 6.48, 22.76], [6.03, 9.82, 23.63], [0.0, 6.49, 24.64], [1.56, 9.7, 24.8], [1.48, 11.71, 24.92], [1.46, 7.76, 24.65], [6.03, 9.35, 26.3], [3.02, 0.01, 7.26], [3.03, 3.24, 8.66], [4.54, 0.0, 8.41], [4.54, 2.02, 8.45], [4.54, 4.47, 8.44], [3.02, 12.97, 9.81], [3.03, 3.25, 10.57], [3.03, 0.0, 11.78], [4.54, 3.24, 11.87], [4.54, 5.2, 11.82], [4.54, 1.29, 11.82], [3.03, 3.24, 13.12], [3.03, 0.0, 13.8], [3.03, 3.24, 15.08], [4.54, 0.0, 15.08], [4.54, 1.96, 15.08], [4.54, 4.52, 15.08], [3.03, 0.0, 16.36], [3.03, 3.24, 17.04], [3.03, 0.0, 18.32], [4.54, 3.24, 18.32], [4.54, 5.21, 18.32], [4.54, 1.28, 18.32], [3.03, 3.24, 19.6], [3.03, 0.0, 20.29], [3.03, 3.24, 21.56], [4.53, 12.97, 21.54], [4.55, 1.95, 21.58], [4.54, 4.51, 21.6], [3.05, 0.0, 22.94], [3.07, 3.14, 23.52], [3.02, 0.01, 24.92], [4.52, 3.3, 24.91], [4.58, 5.26, 24.83], [4.58, 1.27, 25.1], [3.01, 3.55, 25.99], [3.02, 6.49, 7.26], [3.03, 9.73, 8.66], [4.54, 6.49, 8.41], [4.54, 8.5, 8.45], [4.54, 10.96, 8.44], [3.02, 6.48, 9.81], [3.03, 9.73, 10.57], [3.03, 6.49, 11.78], [4.54, 9.73, 11.87], [4.54, 11.69, 11.82], [4.54, 7.77, 11.82], [3.03, 9.73, 13.12], [3.03, 6.49, 13.8], [3.03, 9.73, 15.08], [4.54, 6.49, 15.08], [4.54, 8.45, 15.08], [4.54, 11.01, 15.08], [3.03, 6.49, 16.36], [3.03, 9.73, 17.04], [3.03, 6.49, 18.32], [4.54, 9.73, 18.32], [4.54, 11.69, 18.32], [4.54, 7.77, 18.32], [3.03, 9.73, 19.6], [3.03, 6.49, 20.29], [3.03, 9.74, 21.56], [4.52, 6.49, 21.53], [4.54, 8.46, 21.6], [4.55, 11.02, 21.57], [3.05, 6.49, 22.86], [3.07, 9.84, 23.52], [3.0, 6.49, 24.87], [4.52, 9.69, 24.91], [4.58, 11.72, 25.11], [4.58, 7.72, 24.82], [3.01, 9.43, 25.98], [0.8, 0.0, 49.53], [2.05, 2.17, 50.34], [3.3, 2.17, 47.98], [4.85, 0.01, 47.83], [0.33, 12.97, 45.65], [1.86, 2.16, 45.7], [3.33, 2.15, 43.48], [4.86, 12.96, 43.48], [0.31, 12.96, 41.28], [1.83, 2.15, 41.28], [3.33, 2.15, 39.07], [4.86, 12.96, 39.07], [0.31, 12.96, 36.87], [1.83, 2.15, 36.87], [3.33, 2.15, 34.67], [4.86, 12.96, 34.67], [0.4, 12.97, 32.57], [1.8, 2.24, 32.53], [3.32, 2.24, 30.35], [4.68, 0.0, 30.64], [0.65, 0.01, 29.08], [2.03, 1.93, 28.13], [0.8, 4.33, 49.53], [2.05, 6.49, 50.34], [3.3, 6.49, 47.98], [4.85, 4.33, 47.83], [0.33, 4.32, 45.65], [1.86, 6.49, 45.7], [3.33, 6.48, 43.48], [4.86, 4.31, 43.48], [0.31, 4.31, 41.28], [1.83, 6.48, 41.28], [3.33, 6.48, 39.07], [4.86, 4.31, 39.07], [0.31, 4.31, 36.87], [1.83, 6.48, 36.87], [3.33, 6.48, 34.67], [4.86, 4.31, 34.67], [0.25, 4.39, 32.39], [1.9, 6.48, 32.38], [3.28, 6.49, 30.02], [4.9, 4.35, 30.1], [0.6, 4.13, 28.02], [1.9, 6.49, 27.72], [0.8, 8.65, 49.53], [2.05, 10.81, 50.34], [3.3, 10.82, 47.98], [4.85, 8.65, 47.83], [0.33, 8.65, 45.65], [1.86, 10.81, 45.7], [3.33, 10.8, 43.48], [4.86, 8.64, 43.48], [0.31, 8.64, 41.28], [1.83, 10.8, 41.28], [3.33, 10.8, 39.07], [4.86, 8.64, 39.07], [0.31, 8.64, 36.87], [1.83, 10.8, 36.87], [3.33, 10.8, 34.67], [4.86, 8.64, 34.67], [0.25, 8.58, 32.39], [1.8, 10.73, 32.53], [3.33, 10.72, 30.35], [4.9, 8.62, 30.1], [0.6, 8.86, 28.02], [2.03, 11.06, 28.14]], "relaxed_positions_A": [[6.05, 0.01, 7.26], [0.0, 3.24, 8.66], [1.51, 0.0, 8.41], [1.52, 2.02, 8.45], [1.52, 4.47, 8.44], [6.05, 12.97, 9.81], [6.05, 3.25, 10.57], [0.0, 0.0, 11.78], [1.51, 3.24, 11.87], [1.51, 5.2, 11.82], [1.51, 1.29, 11.82], [0.0, 3.24, 13.12], [0.0, 0.0, 13.8], [0.0, 3.24, 15.08], [1.51, 0.0, 15.08], [1.51, 1.96, 15.08], [1.51, 4.52, 15.08], [0.0, 0.0, 16.36], [0.0, 3.24, 17.04], [0.0, 0.0, 18.32], [1.51, 3.24, 18.32], [1.51, 5.21, 18.32], [1.51, 1.28, 18.32], [0.0, 3.24, 19.6], [0.0, 0.0, 20.29], [6.05, 3.24, 21.6], [1.52, 0.0, 21.58], [1.51, 1.95, 21.58], [1.51, 4.51, 21.59], [6.03, 0.0, 22.86], [6.04, 3.16, 23.62], [6.04, 0.0, 24.78], [1.55, 3.28, 24.84], [1.48, 5.22, 24.6], [1.47, 1.27, 24.89], [6.05, 3.63, 26.28], [6.05, 6.49, 7.26], [0.0, 9.73, 8.66], [1.51, 6.49, 8.41], [1.52, 8.5, 8.45], [1.52, 10.96, 8.44], [6.05, 6.48, 9.81], [6.05, 9.73, 10.57], [0.0, 6.49, 11.78], [1.51, 9.73, 11.87], [1.51, 11.69, 11.82], [1.51, 7.77, 11.82], [0.0, 9.73, 13.12], [0.0, 6.49, 13.8], [0.0, 9.73, 15.08], [1.51, 6.49, 15.08], [1.51, 8.45, 15.08], [1.51, 11.01, 15.08], [0.0, 6.49, 16.36], [0.0, 9.73, 17.04], [0.0, 6.49, 18.32], [1.51, 9.73, 18.32], [1.51, 11.69, 18.32], [1.51, 7.77, 18.32], [0.0, 9.73, 19.6], [0.0, 6.49, 20.29], [6.05, 9.73, 21.6], [1.53, 6.49, 21.58], [1.51, 8.46, 21.59], [1.51, 11.02, 21.58], [6.03, 6.49, 22.77], [6.04, 9.82, 23.62], [0.02, 6.49, 24.68], [1.55, 9.69, 24.84], [1.47, 11.7, 24.89], [1.48, 7.76, 24.6], [6.05, 9.34, 26.28], [3.02, 0.01, 7.26], [3.03, 3.24, 8.66], [4.54, 0.0, 8.41], [4.54, 2.02, 8.45], [4.54, 4.47, 8.44], [3.02, 12.97, 9.81], [3.03, 3.25, 10.57], [3.03, 0.0, 11.78], [4.54, 3.24, 11.87], [4.54, 5.2, 11.82], [4.54, 1.29, 11.82], [3.03, 3.24, 13.12], [3.03, 0.0, 13.8], [3.03, 3.24, 15.08], [4.54, 0.0, 15.08], [4.54, 1.96, 15.08], [4.54, 4.52, 15.08], [3.03, 0.0, 16.36], [3.03, 3.24, 17.04], [3.03, 0.0, 18.32], [4.54, 3.24, 18.32], [4.54, 5.21, 18.32], [4.54, 1.28, 18.32], [3.03, 3.24, 19.6], [3.03, 0.0, 20.29], [3.03, 3.23, 21.58], [4.53, 12.97, 21.56], [4.55, 1.95, 21.56], [4.54, 4.51, 21.58], [3.05, 0.0, 22.93], [3.07, 3.13, 23.52], [3.01, 0.0, 24.96], [4.53, 3.3, 24.91], [4.58, 5.26, 24.79], [4.57, 1.27, 25.07], [3.03, 3.59, 25.99], [3.02, 6.49, 7.26], [3.03, 9.73, 8.66], [4.54, 6.49, 8.41], [4.54, 8.5, 8.45], [4.54, 10.96, 8.44], [3.02, 6.48, 9.81], [3.03, 9.73, 10.57], [3.03, 6.49, 11.78], [4.54, 9.73, 11.87], [4.54, 11.69, 11.82], [4.54, 7.77, 11.82], [3.03, 9.73, 13.12], [3.03, 6.49, 13.8], [3.03, 9.73, 15.08], [4.54, 6.49, 15.08], [4.54, 8.45, 15.08], [4.54, 11.01, 15.08], [3.03, 6.49, 16.36], [3.03, 9.73, 17.04], [3.03, 6.49, 18.32], [4.54, 9.73, 18.32], [4.54, 11.69, 18.32], [4.54, 7.77, 18.32], [3.03, 9.73, 19.6], [3.03, 6.49, 20.29], [3.03, 9.74, 21.58], [4.53, 6.49, 21.55], [4.54, 8.46, 21.58], [4.55, 11.02, 21.56], [3.05, 6.49, 22.85], [3.07, 9.84, 23.52], [3.01, 6.49, 24.88], [4.53, 9.68, 24.91], [4.57, 11.71, 25.07], [4.58, 7.72, 24.79], [3.03, 9.39, 25.99], [0.78, 0.02, 49.52], [2.03, 2.18, 50.34], [3.28, 2.18, 47.97], [4.83, 0.02, 47.82], [0.31, 12.98, 45.64], [1.84, 2.17, 45.7], [3.31, 2.16, 43.47], [4.84, 12.97, 43.47], [0.28, 12.97, 41.27], [1.81, 2.16, 41.27], [3.31, 2.16, 39.07], [4.84, 12.97, 39.07], [0.28, 12.97, 36.86], [1.81, 2.16, 36.86], [3.31, 2.16, 34.66], [4.84, 12.97, 34.66], [0.37, 12.97, 32.57], [1.78, 2.24, 32.52], [3.31, 2.23, 30.37], [4.69, 0.0, 30.59], [0.62, 0.0, 28.99], [2.05, 1.93, 28.09], [0.78, 4.34, 49.52], [2.03, 6.5, 50.34], [3.28, 6.5, 47.97], [4.83, 4.34, 47.82], [0.31, 4.33, 45.64], [1.84, 6.5, 45.7], [3.31, 6.49, 43.47], [4.84, 4.32, 43.47], [0.28, 4.33, 41.27], [1.81, 6.49, 41.27], [3.31, 6.49, 39.07], [4.84, 4.32, 39.07], [0.28, 4.33, 36.86], [1.81, 6.49, 36.86], [3.31, 6.49, 34.66], [4.84, 4.32, 34.66], [0.23, 4.39, 32.4], [1.88, 6.49, 32.37], [3.26, 6.49, 30.03], [4.87, 4.34, 30.08], [0.58, 4.11, 28.02], [1.86, 6.49, 27.7], [0.78, 8.66, 49.52], [2.03, 10.82, 50.34], [3.28, 10.83, 47.97], [4.83, 8.66, 47.82], [0.31, 8.66, 45.64], [1.84, 10.82, 45.7], [3.31, 10.81, 43.47], [4.84, 8.65, 43.47], [0.28, 8.65, 41.27], [1.81, 10.81, 41.27], [3.31, 10.81, 39.07], [4.84, 8.65, 39.07], [0.28, 8.65, 36.86], [1.81, 10.81, 36.86], [3.31, 10.81, 34.66], [4.84, 8.65, 34.66], [0.23, 8.58, 32.4], [1.78, 10.74, 32.52], [3.31, 10.75, 30.37], [4.87, 8.63, 30.08], [0.58, 8.86, 28.02], [2.06, 11.05, 28.1]], "largest_force_eV_per_A": 0.023}, "run_times": ["structure search with the learned potential PET-MAD and D3 (210 atoms): 446 s on 16 vCPUs (AMD EPYC).", "r²SCAN+rVV10 potentials and edges of a bulk crystal in our DFT code, 2 runs (2 to 6 atoms): 3 to 8 s each on 16 vCPUs (AMD EPYC).", "HSE06 band edges of a bulk crystal in our DFT code, 2 runs (2 to 6 atoms): 5 to 15 s each on 16 vCPUs (AMD EPYC, Intel Xeon).", "r²SCAN+rVV10 relaxation of a slab in our DFT code, 3 runs (66 to 210 atoms): 96 to 977 s each on 16 vCPUs (Intel Xeon).", "r²SCAN+rVV10 single point of a slab in our DFT code, 3 runs (66 to 210 atoms): 32 to 215 s each on 16 vCPUs (AMD EPYC)."]}